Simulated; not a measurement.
{"series": "Single impacts of H on a monolayer of WSe₂, along the normal, aimed at a point 0.1 Å from the highest W atom", "what_changes": "the impact's energy", "about": "These values are gathered from the members' own records, and the series may have further members that aren't given here. A pair of members is compared in the methods that have both. The methods disagree on it if two put it in opposite orders, each by more than any stated margin, and it's otherwise too close to tell if one is within that margin. Signs are counted likewise. A percentage is null where the mean size is within the margin. Agreement between methods doesn't show that they're right.", "quantities": [{"quantity": "the share of its energy that the projectile takes away, in %", "methods_and_checks": ["Each value is from one trajectory of a neutral atom into a slab at rest, by Born–Oppenheimer dynamics in VASP in the functional that is named. It hasn't been checked against measurements. The periodic cells are small, which can change what leaves and the damage. Such cells were tested against much larger ones with Ar, on a learned potential. Where either cell lost an atom off its top, both lost as many in about 70%. The counts of broken bonds differed by 28% of their mean. Bonds are judged by distance."], "members": [{"member": "5 eV", "note": "In r²SCAN: The H is reflected, and keeps 4.82 eV (96.3% of its energy). Nothing else leaves within 88 fs. No bond is left broken or new. Its own record lists a doubt.", "r²SCAN": 96.3}, {"member": "25 eV", "note": "In r²SCAN: The H is reflected, and keeps 24.46 eV (97.9% of its energy). Nothing else leaves within 76 fs. No bond is left broken or new.", "r²SCAN": 97.9}]}, {"quantity": "the projectile's greatest depth beneath the host's highest atom, in Å", "methods_and_checks": ["Each value is from one trajectory of a neutral atom into a slab at rest, by Born–Oppenheimer dynamics in VASP in the functional that is named. It hasn't been checked against measurements."], "members": [{"member": "5 eV", "note": "Its own record lists a doubt.", "r²SCAN": 0.52}, {"member": "25 eV", "r²SCAN": 0.85}]}, {"quantity": "the greatest kinetic energy of any of the slab's atoms, in eV", "methods_and_checks": ["Each value is from one trajectory of a neutral atom into a slab at rest, by Born–Oppenheimer dynamics in VASP in the functional that is named. It hasn't been checked against measurements."], "members": [{"member": "5 eV", "note": "Its own record lists a doubt.", "r²SCAN": 0.12}, {"member": "25 eV", "r²SCAN": 0.54}]}, {"quantity": "the potential energy at the step with the greatest force on the projectile, in eV", "methods_and_checks": ["Single points in VASP on structures from one r²SCAN trajectory for each member, counted from the slab at rest and the projectile far away. All the methods share those structures, and what an impact leaves is partly chance, so their agreement doesn't make a jump between members a trend. No such energy has been checked against a measurement."], "members": [{"member": "5 eV", "note": "Its own record lists a doubt.", "r²SCAN": 4.94, "r²SCAN+rVV10": 4.91, "PBEsol": 4.76, "RPBE": 5.24, "HSE06": 5.0}, {"member": "25 eV", "r²SCAN": 24.67, "r²SCAN+rVV10": 24.65, "PBEsol": 24.63, "RPBE": 25.13}], "agreement": {"margin": 0.2, "all methods": {"on_each_member's_sign": {"agree": 2, "disagree": 0}, "on_each_pair's_order": {"agree": 1, "disagree": 0}}, "r²SCAN+rVV10 against r²SCAN": {"on_each_member's_sign": {"agree": 2, "disagree": 0}, "on_each_pair's_order": {"agree": 1, "disagree": 0}, "mean_difference": -0.025, "mean_absolute_difference_as_percent_of_the_mean_size": 0.2, "mean_absolute_difference_in_changes_between_members_as_percent_of_their_mean_size": 0.1}, "PBEsol against r²SCAN": {"on_each_member's_sign": {"agree": 2, "disagree": 0}, "on_each_pair's_order": {"agree": 1, "disagree": 0}, "mean_difference": -0.11, "mean_absolute_difference_as_percent_of_the_mean_size": 0.7, "mean_absolute_difference_in_changes_between_members_as_percent_of_their_mean_size": 0.7}, "RPBE against r²SCAN": {"on_each_member's_sign": {"agree": 2, "disagree": 0}, "on_each_pair's_order": {"agree": 1, "disagree": 0}, "mean_difference": 0.38, "mean_absolute_difference_as_percent_of_the_mean_size": 2.6, "mean_absolute_difference_in_changes_between_members_as_percent_of_their_mean_size": 0.8}}}]}